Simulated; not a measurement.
{"material": "Fd-3m ZnAl₂O₄(110) on P-4m2 Ga₂AsP(100) [zincblende (110)]", "family": "junctions of semiconductors and insulators", "design": {"substrate": "Ga2AsP", "film": "ZnAl2O4", "fit": 1}, "method": "One abrupt interface between two stoichiometric slabs in vacuum, at 0 K, with the film strained to the substrate. Indices are on the axes of each space group's standard setting. Each crystal was relaxed beforehand in r²SCAN+rVV10 in VASP. The learned potential PET-MAD ranked its faces and endings, and with D3 chose the arrangement, and but for magnetic metals and some other magnets set the film's thinning and inner displacements and each slab's far face, which DFT holds as they are. r²SCAN+rVV10 in our DFT code (PAW, 480 eV, dipole correction) relaxed up to 6 Å on each side of the interface, and the same atoms of each slab alone, for up to three pairs of endings. The values are those of the pair with the highest work of separation less the cost of its two cuts, which is the potential's less what the bare slabs gain in DFT. Band edges are those of the unstrained bulk crystals in HSE06, plus any spin–orbit shift from r²SCAN in VASP, lined up by the atoms' potentials in each slab's middle, and followed to the interface along any field there.", "check_against_measurements": {"summary": "The valence offsets were compared with published measurements on 103 pairs, whatever face was measured, and the conduction offsets on 40, many of them derived from measured gaps. They were 0.91 and 0.93 eV off (root mean square). Half of the valence offsets were within 0.38 eV, but 19 missed by over 1 eV, and the worst by 3.9 eV. Sorted afterwards, those with a face that is said to be made neutral by a partly filled plane, or with a warning of a field, did no better than predicting no change, and those with a gap of over 6 eV were about 1.2 eV off. The work and the dipole are unchecked. About a fifth of the library was added after this comparison: most of its magnets, ordered alloys and semimetals, every crystal of over 24 atoms, and those with Pr, Nd or a noble gas.", "properties": {"valence offset": {"bar": "missed, with a mean error in a change of 0.92 eV, against a bar of 0.35 and 1.76 for predicting no change", "least_change_taken_as_resolved": "0.95 eV"}, "conduction offset": {"bar": "missed, with a mean error in a change of 0.70 eV, against a bar of 0.35 and 1.42 for predicting no change", "least_change_taken_as_resolved": "0.95 eV"}}}, "known_limit": "Our DFT code often warns that a k-mesh, which is shifted off Γ, lacks the crystal's symmetry. For 107 bulk crystals with that warning, the HSE06 gaps were within 0.1 eV of VASP's. Its effect on the slabs is untested.", "warnings": ["Under this face, Ga₂AsP's ordered cell has planes with unlike shares of As and P, where a random alloy's are alike. So its bare levels and the values belong to this ordering and ending, and needn't be the alloy's.", "Ga₂AsP is a small ordered cell, which stands for a crystal whose mixed atoms are usually disordered. Its gap and band edges may differ from a random one's by a few tenths of an eV.", "Nothing tests how far the two crystals would react in time, or whether this interface could be grown. Other faces, endings or oxygen contents can give very different values."], "caution": "Some of these results are doubtful; see the notes after them.", "substrate": {"formula": "Ga2AsP", "space_group": "P-4m2", "lattice_lengths_A": [3.912, 3.912, 5.561], "face": "(100)", "cells_in_the_ending": 1, "outer_planes_before_relaxing": "GaP, GaAs at 2.0 Å", "on_the_relaxed_bare_face": "each element's outermost atom lies at a depth of 0.0 Å for P, 0.5 Å for Ga and 2.1 Å for As", "hse06_gap_eV": 1.76, "r2scan_rvv10_gap_without_spin_orbit_coupling_eV": 1.45, "spin_orbit_coupling_included": true, "bare_ionisation_energy_eV": 5.4, "bare_electron_affinity_eV": 3.64}, "film": {"formula": "ZnAl2O4", "space_group": "Fd-3m", "lattice_lengths_A": [8.061, 8.061, 8.061], "face": "(110)", "cells_in_the_ending": 1, "outer_planes_before_relaxing": "AlO, O at 0.3 Å, Zn₂Al₂O₄ at 1.6 Å, Al₂O₂ at 2.9 Å (the cut goes through a plane of Al₂O₂, and leaves it partly filled, with AlO)", "on_the_relaxed_bare_face": "each element's outermost atom lies at a depth of 0.0 Å for O, 0.6 Å for Al and 1.4 Å for Zn", "note": "The lattice lengths are the unstrained crystal's, and the bare levels the strained film's.", "hse06_gap_eV": 6.04, "r2scan_rvv10_gap_without_spin_orbit_coupling_eV": 4.76, "spin_orbit_coupling_included": true, "bare_ionisation_energy_eV": 8.52, "bare_electron_affinity_eV": 2.48}, "fit": "1 cell of ZnAl₂O₄(110) on 2 of Ga₂AsP(100), with [1-10] along [001], in 43.5 Å² and 146 atoms; the film is strained by −2.4% and −2.9% in the plane and +2.0% along its normal", "values": {"valence_offset_eV": -3.28, "conduction_offset_eV": 1.0, "work_of_separation_J_per_m2": 1.24, "shortest_distance_across_A": 1.92, "interface_dipole_eV": -0.16, "alignment": "straddling (type I), with the lower conduction edge in Ga₂AsP and the higher valence edge in Ga₂AsP"}, "standard_errors": {"work_of_separation_J_per_m2": 0.02, "valence_offset_eV": 0.04, "conduction_offset_eV": 0.04, "interface_dipole_eV": 0.03}, "definitions": {"valence_offset_eV": "The film's valence edge less the substrate's.", "conduction_offset_eV": "The film's conduction edge less the substrate's.", "work_of_separation_J_per_m2": "The energy to part the interface into two relaxed slabs, with the film still strained.", "shortest_distance_across_A": "The shortest distance between an atom of the substrate and one of the film.", "interface_dipole_eV": "How far joining raises the film's levels against the substrate's, from where a common vacuum level puts them.", "standard_errors": "Rough allowances for tied endings, a field in a slab, charge in r²SCAN's bands or a semimetal's gap on the k-mesh. They aren't statistical, and leave out the method's own error."}, "search": ["the learned potential PET-MAD, with D3's dispersion, relaxed 32 placings of 2 pairs of endings, and has a work of separation of 1.21 J/m² for this one", "Ga₂AsP ends, before relaxing and in one cell of its face, in GaP, GaAs at 2.0 Å", "ZnAl₂O₄ ends, before relaxing and in one cell of its face, in AlO, O at 0.3 Å, Zn₂Al₂O₄ at 1.6 Å, Al₂O₂ at 2.9 Å (the cut goes through a plane of Al₂O₂, and leaves it partly filled, with AlO)", "Ga₂AsP's indices are on its ordered cell's axes, and its (100) is the (110) face of its parent zincblende"], "other_endings": ["in the same DFT with Ga₂AsP ending in GaAs, GaP at 2.0 Å, which ranks 0.04 J/m² behind: valence offset −3.35 eV, conduction offset +0.93 eV, dipole −0.22 eV and work of separation 1.20 J/m², with a bare ionisation energy of 5.38 eV for Ga₂AsP and O–Ga nearest across (its joined cell's furthest atom, of Ga, moved 0.34 Å)", "another pair of endings ties with the first, in this ranking or in the potential's alone, so its values could have come first"], "bonding": "shortest distance across 1.92 Å (O–Ga, the film's atom first); contacts within 1.17 times their covalent radii and 0.7 Å of both atoms' shortest: O–Ga 4.6 per nm² at 1.92–2.07 Å", "structure": {"cell_A": [[0.0, 5.561, 0.0], [-7.824, 0.0, 0.0], [0.0, 0.0, 57.6]], "symbols": "Ga As Ga P Ga As Ga P Ga As Ga P Ga As Ga P Ga As Ga P Ga As Ga P Ga As Ga P Ga As Ga P Ga As Ga P Ga As Ga P Ga As Ga P Ga As Ga P O Al O Zn Zn Al Al O O O O O O Al Al O O Zn Zn Al Al O O O O O O Al Al O O Zn Zn Al Al O O O O O O Al Al O O Zn Zn Al Al O O O O O O Al Al O O Zn Zn Al Al O O O O O O Al Al O O Zn Zn Al Al O O O O O O Al Al O O Zn Zn Al Al O O O O O Al O", "substrate_atoms": 48, "positions_from_the_learned_potential_A": [[-1.96, 4.55, 7.56], [-3.91, 0.17, 6.83], [-3.91, 1.43, 8.95], [-1.95, 2.78, 9.1], [-1.95, 4.15, 11.05], [-3.91, 0.04, 10.99], [-3.91, 1.44, 12.98], [-1.96, 2.78, 12.98], [-1.96, 4.12, 14.93], [-3.91, 0.0, 14.93], [-3.91, 1.44, 16.89], [-1.96, 2.78, 16.89], [-1.96, 4.12, 18.84], [-3.91, 0.0, 18.84], [-3.91, 1.44, 20.8], [-1.96, 2.78, 20.8], [-1.96, 4.12, 22.76], [-3.91, 0.0, 22.76], [-3.91, 1.43, 24.73], [-1.97, 2.79, 24.73], [-1.96, 4.13, 26.72], [-3.93, 5.55, 26.69], [-4.1, 1.64, 28.46], [-1.95, 2.87, 28.76], [-5.87, 4.55, 7.56], [-7.82, 0.17, 6.83], [-7.82, 1.43, 8.95], [-5.86, 2.78, 9.1], [-5.86, 4.15, 11.05], [-7.82, 0.04, 10.99], [0.0, 1.44, 12.98], [-5.87, 2.78, 12.98], [-5.87, 4.12, 14.93], [0.0, 0.0, 14.93], [0.0, 1.44, 16.89], [-5.87, 2.78, 16.89], [-5.87, 4.12, 18.84], [0.0, 0.0, 18.84], [0.0, 1.44, 20.8], [-5.87, 2.78, 20.8], [-5.87, 4.12, 22.76], [0.0, 0.0, 22.76], [-0.01, 1.44, 24.71], [-5.87, 2.77, 24.68], [-5.88, 4.08, 26.67], [-7.82, 5.55, 26.63], [-7.75, 1.58, 28.45], [-5.92, 3.0, 28.72], [-0.57, 0.62, 50.77], [-2.14, 0.6, 50.17], [-3.94, 0.6, 50.21], [-7.09, 0.6, 49.41], [-1.14, 3.37, 48.84], [-4.21, 4.89, 48.86], [-4.21, 1.86, 48.85], [-2.29, 1.89, 48.92], [-5.95, 2.06, 48.9], [-2.29, 4.85, 48.93], [-5.95, 4.69, 48.91], [-3.94, 0.59, 47.57], [-4.16, 3.38, 47.81], [-6.08, 3.38, 47.64], [-2.1, 0.59, 47.42], [-0.28, 0.59, 47.36], [-0.08, 3.37, 47.34], [-3.2, 3.37, 46.09], [-5.08, 0.59, 46.01], [-0.14, 1.97, 46.08], [-0.14, 4.78, 46.08], [-6.11, 4.58, 46.07], [-2.04, 4.9, 46.04], [-6.11, 2.16, 46.07], [-2.04, 1.85, 46.04], [-0.07, 3.37, 44.8], [-0.26, 0.59, 44.8], [-2.12, 0.59, 44.61], [-6.03, 3.37, 44.61], [-4.17, 3.37, 44.43], [-3.98, 0.59, 44.43], [-7.07, 0.6, 43.16], [-1.09, 3.37, 43.16], [-4.08, 4.76, 43.16], [-4.08, 1.98, 43.16], [-2.2, 1.82, 43.16], [-5.95, 2.14, 43.16], [-2.2, 4.91, 43.16], [-5.96, 4.61, 43.16], [-3.98, 0.59, 41.89], [-4.17, 3.37, 41.89], [-6.03, 3.37, 41.71], [-2.12, 0.59, 41.71], [-0.26, 0.59, 41.52], [-0.07, 3.37, 41.52], [-3.15, 3.38, 40.25], [-5.0, 0.59, 40.25], [-0.16, 1.98, 40.25], [-0.16, 4.76, 40.25], [-6.12, 4.6, 40.25], [-2.03, 4.92, 40.25], [-6.11, 2.13, 40.25], [-2.04, 1.83, 40.25], [-0.07, 3.37, 38.98], [-0.26, 0.59, 38.98], [-2.12, 0.59, 38.8], [-6.03, 3.37, 38.8], [-4.17, 3.37, 38.62], [-3.98, 0.59, 38.62], [-7.07, 0.6, 37.35], [-1.09, 3.37, 37.35], [-4.08, 4.76, 37.35], [-4.08, 1.98, 37.35], [-2.2, 1.82, 37.35], [-5.95, 2.14, 37.35], [-2.2, 4.91, 37.35], [-5.96, 4.61, 37.35], [-3.98, 0.59, 36.08], [-4.17, 3.37, 36.08], [-6.03, 3.37, 35.89], [-2.12, 0.59, 35.89], [-0.26, 0.59, 35.71], [-0.07, 3.37, 35.71], [-3.16, 3.37, 34.46], [-5.09, 0.59, 34.52], [-0.16, 1.99, 34.43], [-0.16, 4.76, 34.43], [-6.12, 4.59, 34.43], [-2.03, 4.91, 34.46], [-6.13, 2.16, 34.43], [-2.03, 1.84, 34.47], [-0.11, 3.38, 33.08], [-0.26, 0.59, 33.16], [-2.1, 0.59, 33.09], [-6.08, 3.38, 32.9], [-4.11, 3.4, 32.74], [-3.94, 0.58, 32.94], [-7.03, 0.58, 31.48], [-1.1, 3.41, 31.38], [-4.15, 4.87, 31.67], [-4.14, 1.91, 31.74], [-2.24, 1.87, 31.68], [-5.88, 2.06, 31.67], [-2.28, 4.91, 31.56], [-5.88, 4.66, 31.62], [-3.92, 0.67, 30.27], [-2.06, 0.68, 30.33], [-0.37, 0.48, 29.95]], "relaxed_positions_A": [[-1.96, 4.55, 7.56], [-3.91, 0.17, 6.83], [-3.91, 1.43, 8.95], [-1.95, 2.78, 9.1], [-1.95, 4.15, 11.05], [-3.91, 0.04, 10.99], [-3.91, 1.44, 12.98], [-1.96, 2.78, 12.98], [-1.96, 4.12, 14.93], [-3.91, 0.0, 14.93], [-3.91, 1.44, 16.89], [-1.96, 2.78, 16.89], [-1.96, 4.12, 18.84], [-3.91, 0.0, 18.84], [-3.91, 1.44, 20.8], [-1.96, 2.78, 20.8], [-1.96, 4.12, 22.76], [-3.91, 0.0, 22.76], [-3.91, 1.44, 24.72], [-1.96, 2.79, 24.74], [-1.94, 4.14, 26.71], [-3.92, 5.56, 26.7], [-4.09, 1.64, 28.47], [-1.94, 2.89, 28.78], [-5.87, 4.55, 7.56], [-7.82, 0.17, 6.83], [-7.82, 1.43, 8.95], [-5.86, 2.78, 9.1], [-5.86, 4.15, 11.05], [-7.82, 0.04, 10.99], [0.0, 1.44, 12.98], [-5.87, 2.78, 12.98], [-5.87, 4.12, 14.93], [0.0, 0.0, 14.93], [0.0, 1.44, 16.89], [-5.87, 2.78, 16.89], [-5.87, 4.12, 18.84], [0.0, 0.0, 18.84], [0.0, 1.44, 20.8], [-5.87, 2.78, 20.8], [-5.87, 4.12, 22.76], [0.0, 0.0, 22.76], [-0.0, 1.45, 24.7], [-5.86, 2.78, 24.7], [-5.87, 4.09, 26.68], [-7.8, 5.56, 26.64], [-7.75, 1.58, 28.46], [-5.91, 3.01, 28.76], [-0.57, 0.6, 50.79], [-2.14, 0.58, 50.19], [-3.94, 0.58, 50.23], [-7.09, 0.58, 49.42], [-1.14, 3.36, 48.86], [-4.21, 4.87, 48.87], [-4.21, 1.85, 48.87], [-2.29, 1.88, 48.94], [-5.95, 2.05, 48.92], [-2.29, 4.84, 48.95], [-5.95, 4.68, 48.92], [-3.95, 0.58, 47.59], [-4.16, 3.37, 47.83], [-6.08, 3.36, 47.65], [-2.1, 0.58, 47.44], [-0.28, 0.58, 47.38], [-0.08, 3.36, 47.35], [-3.2, 3.36, 46.1], [-5.08, 0.58, 46.02], [-0.14, 1.96, 46.09], [-0.14, 4.76, 46.09], [-6.11, 4.57, 46.09], [-2.04, 4.89, 46.06], [-6.11, 2.15, 46.08], [-2.04, 1.83, 46.06], [-0.07, 3.36, 44.81], [-0.26, 0.58, 44.81], [-2.12, 0.58, 44.63], [-6.03, 3.36, 44.63], [-4.17, 3.36, 44.45], [-3.98, 0.58, 44.45], [-7.07, 0.59, 43.18], [-1.09, 3.36, 43.18], [-4.08, 4.75, 43.18], [-4.08, 1.97, 43.18], [-2.2, 1.81, 43.18], [-5.95, 2.13, 43.18], [-2.2, 4.9, 43.18], [-5.96, 4.6, 43.18], [-3.98, 0.58, 41.91], [-4.17, 3.36, 41.91], [-6.03, 3.36, 41.72], [-2.12, 0.58, 41.72], [-0.26, 0.58, 41.54], [-0.07, 3.36, 41.54], [-3.16, 3.37, 40.27], [-5.0, 0.57, 40.27], [-0.16, 1.97, 40.27], [-0.16, 4.75, 40.27], [-6.12, 4.59, 40.27], [-2.04, 4.91, 40.27], [-6.11, 2.12, 40.27], [-2.04, 1.82, 40.27], [-0.07, 3.36, 39.0], [-0.26, 0.58, 39.0], [-2.12, 0.58, 38.82], [-6.03, 3.36, 38.82], [-4.17, 3.36, 38.63], [-3.98, 0.58, 38.63], [-7.07, 0.59, 37.36], [-1.09, 3.36, 37.36], [-4.08, 4.75, 37.36], [-4.08, 1.97, 37.36], [-2.2, 1.81, 37.36], [-5.95, 2.13, 37.36], [-2.2, 4.9, 37.36], [-5.96, 4.6, 37.36], [-3.98, 0.58, 36.09], [-4.17, 3.36, 36.09], [-6.03, 3.36, 35.91], [-2.12, 0.58, 35.91], [-0.26, 0.58, 35.73], [-0.07, 3.36, 35.73], [-3.16, 3.36, 34.45], [-5.08, 0.58, 34.52], [-0.16, 1.98, 34.44], [-0.16, 4.75, 34.44], [-6.12, 4.57, 34.45], [-2.03, 4.9, 34.48], [-6.13, 2.15, 34.45], [-2.03, 1.82, 34.49], [-0.12, 3.37, 33.1], [-0.26, 0.58, 33.18], [-2.1, 0.58, 33.09], [-6.08, 3.37, 32.91], [-4.12, 3.38, 32.75], [-3.94, 0.57, 32.95], [-7.04, 0.56, 31.46], [-1.08, 3.4, 31.34], [-4.15, 4.85, 31.67], [-4.15, 1.89, 31.73], [-2.24, 1.86, 31.69], [-5.89, 2.04, 31.69], [-2.27, 4.9, 31.59], [-5.88, 4.65, 31.65], [-3.91, 0.65, 30.27], [-2.06, 0.66, 30.35], [-0.39, 0.45, 29.94]], "largest_force_eV_per_A": 0.06}, "notes_on_the_results": {"warnings": ["ZnAl₂O₄'s bare levels, and so the dipole, are those of its partly filled plane, and may be far from a real surface's. So may the line-up, where the crystals hardly bond."]}, "run_times": ["structure search with the learned potential PET-MAD and D3 (146 atoms): 440 s on 16 vCPUs (Intel Xeon).", "r²SCAN+rVV10 potentials and edges of a bulk crystal in our DFT code, 2 runs (4 to 14 atoms): 7 s each on 16 vCPUs (AMD EPYC, Intel Xeon).", "HSE06 band edges of a bulk crystal in our DFT code, 2 runs (4 to 14 atoms): 6 to 9 s each on 16 vCPUs (AMD EPYC).", "r²SCAN+rVV10 relaxation of a slab in our DFT code, 5 runs (48 to 146 atoms): 39 to 496 s each on 16 vCPUs (AMD EPYC).", "r²SCAN+rVV10 single point of a slab in our DFT code, 5 runs (48 to 146 atoms): 33 to 265 s each on 16 vCPUs (AMD EPYC)."]}